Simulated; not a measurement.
{"property": "how strain changes a point defect's energies", "host": "bixbyite Y2O3", "formula": "Y2O3", "defect": "Al on a site of Y", "symbol": "Al_Y", "method": "Plane-wave PAW DFT, in a supercell of 160 sites with one k-point away from Γ, Gaussian smearing of 0.01 eV and no symmetry, at 0 K and without vibrations, dispersion or spin–orbit coupling. Each charge starts from its own lowest site, structure and spin, which a search of many sites, rebonded shapes and random moves had found in r²SCAN and HSE06, without strain and with an older build. HSE06 relaxed the atoms to 0.005 eV/Å without strain, and to 0.01 at each strain of the series. DD-r²SCAN and r²SCAN each moved the atoms again, without strain. Each method has its own lattice and elastic constants, and its cutoff's middle is 510 eV in HSE06, 570 eV in DD-r²SCAN and 570 eV in r²SCAN. DD-r²SCAN is a dielectric-dependent global hybrid on r²SCAN, whose 26.7% of exact exchange is the inverse of r²SCAN's optical permittivity. Each relaxed cell was searched for lower electronic states, with an open shell's net spin held. A strained one starts from the unstrained structure and magnetic order, so another form may come lower under strain. Dipoles come from the stress less the perfect supercell's, averaged over the defect's own symmetry. Charged formation energies have Kumagai and Oba's correction, with r²SCAN's static permittivity and its slope in the strain. Their dipoles take the band edge's own slope, in place of the program's estimated offset.", "known_error": "Against measurements, and as a share of their mean size, HSE06 missed the volumes of 12 dopants in Si, Ge, GaAs and diamond by 20% on average, the pressure shifts of 16 levels in Si, Ge, GaAs and InP by 19%, and the traceless dipoles of 6 defects in Si and diamond by 26%, with every clear sign right. Most of those levels' shifts are largely the band's own. No other host was checked, and so no oxide or nitride.", "definitions": "Strain and stress are positive in tension. The conventional cell's a lies along x and its b in the plane of x and y, and tensors are listed as xx, yy, zz, yz, xz and xy. The elastic dipole is minus the formation energy's slope in the strain, with the atoms' chemical potentials fixed. The relaxation volume is that energy's slope in the pressure, where 1 Å³ is 6.24 meV/GPa. It's the crystal's change of volume at a fixed number of sites. An atom's listed neighbours are only its nearest, and may leave out bonds that are over about a tenth longer. A charged defect's values depend on where its electrons go, and have the Fermi level tied to the valence band's top unless they name the conduction band. Where a strain splits either edge, dipoles and slopes take its mean, while the series takes the highest valence state and the lowest conduction one. Under biaxial strain the crystal is a film on the named plane with a free face, and under uniaxial stress a bar along the named direction with free sides, both by linear elasticity. Slopes are for the printed orientation under each equivalent plane or direction. The series takes at each sign the one that lowers the energy most, as if the defect could turn. Each charge is oriented and turned by itself, so the difference of two charges' printed slopes needn't be a level's. The values hold only for the printed form and its copies under the host's symmetry. Any form on an unlike site or along an unlike bond wasn't strained, though it can lie close in energy and have slopes of the other sign.", "notes": ["By the search it can also take the charge +2, at which it wasn't strained.", "All the methods share a supercell and k-point that needn't have the host's symmetry. Where an unpaired electron has nearly equal orbitals to choose from, that can pick one or turn the dipole.", "In HSE06 the charge -1 has a carrier that is only weakly bound, and spreads over many atoms. Its dipole's shape and axis may follow the supercell and its k-point, so those, its slopes and its series away from pure pressure are unreliable in every method."], "host_crystal": {"space_group": "Ia-3", "a_b_c_Å": {"HSE06": [10.587, 10.587, 10.587], "DD-r²SCAN": [10.566, 10.566, 10.566], "r²SCAN": [10.609, 10.609, 10.609]}, "volume_per_atom_Å3": {"HSE06": 14.83, "DD-r²SCAN": 14.75, "r²SCAN": 14.93}, "bulk_modulus_GPa": {"HSE06": 149, "DD-r²SCAN": 156, "r²SCAN": 149}, "elastic_constants_in_HSE06_GPa": {"C11": 226, "C12": 110, "C44": 76}, "band_gap_eV": {"HSE06": 5.69, "DD-r²SCAN": 6.87, "r²SCAN": 4.67}, "gap_under_pressure_meV_per_GPa": {"HSE06": 28.9, "DD-r²SCAN": 29.2, "r²SCAN": 27.2}, "dipole_to_add_per_unit_charge_for_the_conduction_band_in_HSE06_eV": [4.3, 4.3, 4.3, 0.0, 0.0, 0.0]}, "states": [{"charge": 1, "net_spin_μB": 1, "structure_in_HSE06": {"point_group_within_0.04_Å": "1", "in_words": "One Al has 4 O at 1.82 to 1.87 Å, and lies 0.28 Å from a site of Y, which in the perfect crystal has 6 neighbours at a mean 2.28 Å. The host's other largest moves are O by 0.56 Å, O by 0.49 Å and O by 0.39 Å. The largest moments, in μB, are 0.76 on O.", "nearest_atoms_Å": ["Al 0.00 0.00 0.00", "O 1.19 -1.02 0.93", "O 1.13 1.07 -1.00", "O -0.89 -1.12 -1.20", "O -0.90 1.28 1.03", "O -1.74 1.46 -1.80"]}, "Bader_charges_and_volumes_in_HSE06": "Al +2.55 e and 3.9 Å³; the perfect host's O -1.49 e and 16.2 Å³; the perfect host's Y +2.23 e and 12.8 Å³", "elastic_dipole_eV": {"HSE06": [-11.7, -9.5, -10.3, -1.2, -1.1, 1.1], "DD-r²SCAN": [-12.6, -10.3, -11.2, -1.3, -1.0, 1.1], "r²SCAN": [-12.0, -10.3, -10.4, -1.5, -0.8, 1.3]}, "relaxation_volume_Å3": {"HSE06": -11.3, "DD-r²SCAN": -11.6, "r²SCAN": -11.7}, "relaxation_volume_with_the_Fermi_level_at_the_conduction_band_Å3": {"HSE06": -6.7, "DD-r²SCAN": -7.0, "r²SCAN": -7.4}, "slopes_of_the_formation_energy": {"meV_per_%_of_biaxial_strain": {"(0 0 1)": {"HSE06": 111, "DD-r²SCAN": 116, "r²SCAN": 119}, "(0 1 0)": {"HSE06": 127, "DD-r²SCAN": 136, "r²SCAN": 120}, "(1 0 0)": {"HSE06": 83, "DD-r²SCAN": 90, "r²SCAN": 86}}, "meV_per_%_of_strain_under_uniaxial_stress": {"[1 1 0]": {"HSE06": 31, "DD-r²SCAN": 34, "r²SCAN": 33}, "[1 -1 0]": {"HSE06": 58, "DD-r²SCAN": 59, "r²SCAN": 63}, "[1 0 -1]": {"HSE06": 38, "DD-r²SCAN": 42, "r²SCAN": 38}, "[1 0 1]": {"HSE06": 64, "DD-r²SCAN": 67, "r²SCAN": 58}, "[0 1 -1]": {"HSE06": 19, "DD-r²SCAN": 21, "r²SCAN": 16}, "[0 1 1]": {"HSE06": 48, "DD-r²SCAN": 51, "r²SCAN": 53}}}}, {"charge": 0, "net_spin_μB": 0, "structure_in_HSE06": {"point_group_within_0.1_Å": "2", "in_words": "One Al has 4 O at 1.85 to 1.89 Å, and lies 0.26 Å from a site of Y, which in the perfect crystal has 6 neighbours at a mean 2.28 Å. The host's other largest moves are O by 0.48 Å, O by 0.48 Å, O by 0.31 Å and O by 0.31 Å.", "nearest_atoms_Å": ["Al 0.00 0.00 0.00", "O 1.20 -1.04 0.96", "O 1.20 1.04 -0.96", "O -0.84 1.25 1.14", "O -0.84 -1.25 -1.14", "O -1.66 1.46 -1.69", "O -1.66 -1.46 1.69"]}, "Bader_charges_and_volumes_in_HSE06": "Al +2.55 e and 3.9 Å³", "elastic_dipole_eV": {"HSE06": [-13.5, -11.4, -11.3, -2.3, 0.0, 0.0], "DD-r²SCAN": [-14.5, -12.2, -12.2, -2.4, 0.0, 0.0], "r²SCAN": [-13.7, -11.5, -11.5, -2.4, 0.0, 0.0]}, "relaxation_volume_Å3": {"HSE06": -13.0, "DD-r²SCAN": -13.3, "r²SCAN": -13.2}, "slopes_of_the_formation_energy": {"meV_per_%_of_biaxial_strain": {"(0 0 1)": {"HSE06": 138, "DD-r²SCAN": 145, "r²SCAN": 137}, "(0 1 0)": {"HSE06": 137, "DD-r²SCAN": 145, "r²SCAN": 137}, "(1 0 0)": {"HSE06": 94, "DD-r²SCAN": 99, "r²SCAN": 92}}, "meV_per_%_of_strain_under_uniaxial_stress": {"[1 1 0], [1 -1 0], [1 0 -1], [1 0 1]": {"HSE06": 55, "DD-r²SCAN": 59, "r²SCAN": 55}, "[0 1 -1]": {"HSE06": 10, "DD-r²SCAN": 11, "r²SCAN": 9}, "[0 1 1]": {"HSE06": 66, "DD-r²SCAN": 69, "r²SCAN": 65}}}}, {"charge": -1, "net_spin_μB": 1, "structure_in_HSE06": {"point_group_within_0.04_Å": "1", "in_words": "One Al has 4 O at 1.85 to 1.89 Å, and lies 0.28 Å from a site of Y, which in the perfect crystal has 6 neighbours at a mean 2.28 Å. The host's other largest moves are O by 0.56 Å, O by 0.47 Å and O by 0.38 Å.", "nearest_atoms_Å": ["Al 0.00 0.00 0.00", "O 1.20 1.03 -0.95", "O -0.84 1.17 1.16", "O 1.19 -1.05 0.97", "O -0.86 -1.26 -1.12", "O -1.71 -1.50 1.74"]}, "elastic_dipole_eV": {"HSE06": [-9.9, -8.7, -8.3, -2.5, -0.9, -1.2], "DD-r²SCAN": [-10.6, -9.4, -9.1, -2.6, -0.9, -1.2], "r²SCAN": [-10.1, -8.8, -8.6, -2.5, -0.9, -1.2]}, "relaxation_volume_Å3": {"HSE06": -9.6, "DD-r²SCAN": -10.0, "r²SCAN": -9.9}, "relaxation_volume_with_the_Fermi_level_at_the_conduction_band_Å3": {"HSE06": -14.2, "DD-r²SCAN": -14.6, "r²SCAN": -14.2}, "slopes_of_the_formation_energy": {"meV_per_%_of_biaxial_strain": {"(0 0 1)": {"HSE06": 104, "DD-r²SCAN": 110, "r²SCAN": 103}, "(0 1 0)": {"HSE06": 97, "DD-r²SCAN": 103, "r²SCAN": 98}, "(1 0 0)": {"HSE06": 73, "DD-r²SCAN": 79, "r²SCAN": 73}}, "meV_per_%_of_strain_under_uniaxial_stress": {"[1 1 0]": {"HSE06": 56, "DD-r²SCAN": 59, "r²SCAN": 55}, "[1 -1 0], [1 0 -1]": {"HSE06": 28, "DD-r²SCAN": 30, "r²SCAN": 28}, "[1 0 1]": {"HSE06": 49, "DD-r²SCAN": 53, "r²SCAN": 50}, "[0 1 -1]": {"HSE06": -1, "DD-r²SCAN": 1, "r²SCAN": -1}, "[0 1 1]": {"HSE06": 59, "DD-r²SCAN": 63, "r²SCAN": 59}}}}], "levels": [{"transition": "(+1/0)", "above_the_valence_band_eV": {"HSE06": 0.87, "DD-r²SCAN": 1.62, "r²SCAN": 0.24}, "growth_of_its_distance_from_the_valence_band_meV_per_GPa": {"HSE06": -11, "DD-r²SCAN": -10, "r²SCAN": -9}, "growth_of_its_distance_from_the_conduction_band_meV_per_GPa": {"HSE06": 39, "DD-r²SCAN": 39, "r²SCAN": 36}}, {"transition": "(0/-1)", "above_the_valence_band_eV": {"HSE06": 5.33, "DD-r²SCAN": 6.08, "r²SCAN": 4.52}, "growth_of_its_distance_from_the_valence_band_meV_per_GPa": {"HSE06": 21, "DD-r²SCAN": 21, "r²SCAN": 21}, "growth_of_its_distance_from_the_conduction_band_meV_per_GPa": {"HSE06": 8, "DD-r²SCAN": 8, "r²SCAN": 7}}], "agreement_of_the_methods": "Each of the defect's volumes and slopes has 3 methods. Of the 31 that aren't close to zero, they agree on every sign, and their range is a median 7% of the largest size. They agree on the order of the charges' volumes.", "series_in_HSE06": {"hydrostatic_pressure": {"volume_change_%": [-1.5, 0.0, 1.5], "pressure_GPa": [2.31, 0.0, -2.16], "band_gap_eV": [5.75, 5.685, 5.621], "charge_+1": {"change_in_formation_energy_meV": [-164, 0, 150], "the_same_at_the_conduction_band_meV": [-99, 0, 86], "mean_distance_from_Al_to_its_4_nearest_O_Å": [1.852, 1.855, 1.858]}, "charge_0": {"change_in_formation_energy_meV": [-187, 0, 175], "mean_distance_from_Al_to_its_4_nearest_O_Å": [1.867, 1.871, 1.875]}, "charge_-1": {"change_in_formation_energy_meV": [-141, 0, 129], "mean_distance_from_Al_to_its_4_nearest_O_Å": [1.857, 1.861, 1.866]}, "(+1/0)_above_the_valence_band_eV": [0.844, 0.867, 0.892], "(0/-1)_above_the_valence_band_eV": [5.38, 5.334, 5.288]}, "biaxial_strain_on_(0 0 1)_unless_another_is_named": {"strain_%": [-2.0, -1.0, 0.0, 1.0, 2.0], "stress_GPa": [-4.82, -2.34, 0.0, 2.22, 4.31], "volume_change_per_unit_strain": 1.02, "band_gap_eV": [5.732, 5.714, 5.685, 5.617, 5.537], "rise_of_the_valence_top_beyond_its_mean_slope_meV": [33, 13, 0, 23, 56], "charge_+1": {"plane": ["(0 1 0)", "(0 1 0)", null, "(1 0 0)", "(1 0 0)"], "change_in_formation_energy_meV": [-282, -129, 0, 97, 188], "the_same_at_the_conduction_band_meV": [-235, -100, 0, 28, 39], "mean_distance_from_Al_to_its_4_nearest_O_Å": [1.851, 1.853, 1.855, 1.857, 1.858]}, "charge_0": {"plane": ["(0 0 1)", "(0 0 1)", null, "(1 0 0)", "(1 0 0)"], "change_in_formation_energy_meV": [-301, -145, 0, 88, 164], "mean_distance_from_Al_to_its_4_nearest_O_Å": [1.864, 1.868, 1.871, 1.873, 1.874]}, "charge_-1": {"plane": ["(0 0 1)", "(0 0 1)", null, "(1 0 0)", "(1 0 0)"], "change_in_formation_energy_meV": [-256, -121, 0, 48, 78], "mean_distance_from_Al_to_its_4_nearest_O_Å": [1.854, 1.858, 1.861, 1.863, 1.866]}, "(+1/0)_above_the_valence_band_eV": [0.847, 0.851, 0.867, 0.858, 0.842], "(0/-1)_above_the_valence_band_eV": [5.38, 5.357, 5.334, 5.294, 5.248]}, "uniaxial_stress_along_[1 1 0]_unless_another_is_named": {"strain_%": [-1.0, 0.0, 1.0], "stress_GPa": [-1.86, 0.0, 1.8], "volume_change_per_unit_strain": 0.41, "band_gap_eV": [5.696, 5.685, 5.658], "rise_of_the_valence_top_beyond_its_mean_slope_meV": [5, 0, 8], "charge_+1": {"direction": ["[1 0 1]", null, "[0 1 -1]"], "change_in_formation_energy_meV": [-65, 0, 24], "the_same_at_the_conduction_band_meV": [-55, 0, -4], "mean_distance_from_Al_to_its_4_nearest_O_Å": [1.852, 1.855, 1.855]}, "charge_0": {"direction": ["[0 1 1]", null, "[0 1 -1]"], "change_in_formation_energy_meV": [-68, 0, 7], "mean_distance_from_Al_to_its_4_nearest_O_Å": [1.868, 1.871, 1.87]}, "charge_-1": {"direction": ["[0 1 1]", null, "[0 1 -1]"], "change_in_formation_energy_meV": [-68, 0, -11], "mean_distance_from_Al_to_its_4_nearest_O_Å": [1.859, 1.861, 1.861]}, "(+1/0)_above_the_valence_band_eV": [0.864, 0.867, 0.85], "(0/-1)_above_the_valence_band_eV": [5.335, 5.334, 5.316]}}, "run_times": ["HSE06 relaxation and search for lower states of the perfect supercell, in the DFT code (160 atoms): 39 s on one H200.", "HSE06 relaxation and search for lower states, in the DFT code, 3 runs (160 atoms): 35 to 44 s each on one H200.", "HSE06 relaxations and searches for lower states under strain of the perfect supercell, in the DFT code, 5 runs (160 atoms): 62 to 134 s each on one H200.", "HSE06 relaxations and searches for lower states under strain of the perfect supercell, in the DFT code, 2 runs (160 atoms): 76 to 123 s each on one H100.", "HSE06 relaxations and searches for lower states under strain, in the DFT code, 3 runs (160 atoms): 217 to 270 s each on one H200.", "DD-r²SCAN relaxation and search for lower states of the perfect supercell, in the DFT code (160 atoms): 51 s on one H200.", "DD-r²SCAN relaxation and search for lower states, in the DFT code, 3 runs (160 atoms): 52 to 73 s each on one H200.", "r²SCAN relaxation and search for lower states of the perfect supercell, in the DFT code (160 atoms): 117 s on 16 vCPUs (AMD EPYC).", "r²SCAN relaxation and search for lower states, in the DFT code, 3 runs (160 atoms): 169 to 348 s each on 16 vCPUs (AMD EPYC, Intel Xeon)."]}